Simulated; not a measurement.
{"formula": "AcMg2H7", "space_group": "P4_12_12", "property": "Bader charges", "method": {"name": "r²SCAN, with Bader's analysis of the density", "program": "our DFT code", "known_error": "In our tests on over 100 crystals, our DFT code's and VASP's mean charges of an element differed by 0.01 e in the median, and by about 0.3 e at most, in perchlorates, where our DFT code's match a calculation with all the electrons."}, "notes": ["Sites are numbered by element in the order of the structure's list, and are given only where an element's atoms differ by 0.05 e or more.", "A Bader charge is not an oxidation state: in a salt it's usually smaller, and in an alloy it also counts how the atoms share the space.", "Our own script averages the atoms' charges, and gives any maximum of the density on a bond between two like atoms of a non-metal or metalloid to those atoms.", "The values leave out spin–orbit coupling.", "The remaining notes are on the crystal's structure and ground state.", "The gap in r²SCAN is typically 20 to 30% too narrow, by our tests."], "structure": {"cell": {"a": 6.467, "c": 9.808}, "sites": [["Ac", "4a", 0.2291, 0.2291, 0], ["Mg", "8b", 0.0173, 0.7372, 0.8977], ["H", "4a", 0.7372, 0.7372, 0], ["H", "8b", 0.0244, 0.9647, 0.1207], ["H", "8b", 0.0537, 0.5621, 0.0739], ["H", "8b", 0.1755, 0.7067, 0.5088]], "relaxed_in": "r²SCAN", "starting_structure": "a guess, made by putting other elements into another crystal's structure, and relaxing or resizing it with learned potentials"}, "values": {"mean_charges_e": {"Ac": 2.0, "Mg": 1.69, "H": -0.77}, "charges_of_unlike_sites_e": {"H1": -0.87, "H2": -0.74, "H3": -0.76, "H4": -0.76}, "mean_basin_volumes_Å3": {"Ac": 22.6, "Mg": 5.6, "H": 9.8}}, "ground_state": {"method": "r²SCAN", "program": "our DFT code", "energy_above_hull_meV_per_atom": 4, "magnetic_order": "none"}, "run_times": {"this_property": ["Our DFT code, r²SCAN single point with Bader charges (40 atoms, 96 k-points): 16 s on 16 vCPUs (Intel Xeon)."]}}